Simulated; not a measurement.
{"material": "amorphous Si₅₀Ta₃₉Sc₁₁ oxide", "family": "silicate, aluminate and oxynitride glasses", "design": {"Al": 0, "Mg": 0, "Sr": 0, "La": 0, "Y": 0, "Sc": 11, "Ta": 39, "Ti": 0, "nitrogen": 0}, "nominal_atomic_percent": {"Si": 15.92, "Ta": 12.42, "Sc": 3.5, "O": 68.15}, "method": "One small cell of this glass, which a learned potential quenched from the melt. r²SCAN in the DFT code relaxed the atoms without spin, in a cell whose volume the potential had set, and HSE06 was run on the result. A gap lies between a cell's highest filled and lowest empty levels at Γ, so tail and defect states count. The formation energy is from the elements' crystals and O₂ and N₂ molecules, with no correction. The quench is many orders of magnitude faster than any real melt's, and the glass has no hydrogen or pores, so a deposited film may be denser or lighter. This composition may crystallise or unmix when it is really melted.", "check_against_measurements": "None of these values has been checked against measurements.", "atoms_in_the_cell": {"O": 53, "Sc": 3, "Si": 13, "Ta": 9}, "shows_crystalline_order": false, "formation_energy_ev_per_atom": -3.006, "r2scan_gap_ev": 4.136, "hse06_gap_ev": 5.298, "relaxation": {"converged": true, "steps": 8, "energy_change_ev": -0.251, "largest_force_left_ev_per_angstrom": 0.047}, "structure_from_the_learned_potential": {"cubic_cell_side_angstrom": 10.566, "positions_angstrom": {"O": [[5.105, 2.025, 2.314], [0.972, 9.56, 3.045], [2.874, 1.472, 8.531], [7.245, 5.128, 6.751], [1.08, 4.643, 0.643], [5.261, 7.381, 5.314], [5.436, 0.906, 9.063], [10.356, 2.267, 9.96], [1.263, 5.627, 4.634], [9.789, 8.422, 8.06], [8.457, 3.119, 8.043], [5.957, 2.892, 7.121], [0.127, 3.949, 2.866], [1.236, 3.119, 6.314], [4.68, 5.739, 0.345], [0.336, 9.253, 0.012], [0.856, 7.987, 5.977], [5.395, 7.125, 2.683], [9.688, 6.746, 10.1], [5.526, 3.382, 4.588], [2.717, 6.291, 6.528], [9.916, 1.624, 2.273], [0.511, 5.073, 8.286], [4.351, 7.906, 7.76], [0.318, 0.948, 7.578], [6.444, 4.462, 9.198], [9.045, 9.065, 5.6], [10.405, 6.865, 2.896], [4.283, 3.19, 10.003], [7.514, 3.007, 2.855], [8.905, 8.637, 1.341], [3.6, 0.03, 2.932], [7.254, 8.472, 9.481], [9.085, 4.277, 5.056], [8.038, 0.512, 7.219], [6.857, 9.041, 4.099], [4.098, 5.297, 8.434], [3.127, 5.554, 2.551], [5.62, 4.612, 2.347], [1.442, 7.062, 1.105], [3.756, 1.997, 5.987], [6.068, 0.96, 5.239], [6.273, 9.341, 6.763], [2.392, 2.26, 2.103], [2.223, 7.031, 9.061], [1.655, 0.388, 5.324], [8.622, 0.094, 9.624], [2.646, 7.797, 4.139], [9.364, 6.498, 6.206], [3.785, 9.52, 5.731], [8.742, 1.218, 4.695], [7.423, 6.379, 4.33], [3.701, 0.822, 0.406]], "Sc": [[0.276, 4.777, 6.303], [6.78, 10.188, 8.58], [0.684, 2.619, 1.183]], "Si": [[4.898, 4.663, 9.696], [5.902, 3.214, 3.029], [3.367, 6.644, 7.982], [4.104, 1.602, 9.603], [1.932, 6.961, 5.298], [3.68, 1.337, 1.933], [9.881, 8.064, 6.509], [5.314, 2.283, 5.764], [6.26, 7.524, 4.026], [8.157, 5.58, 5.503], [4.65, 5.827, 1.989], [4.908, 8.55, 6.369], [7.036, 3.889, 7.792]], "Ta": [[9.058, 8.648, 9.9], [9.423, 1.5, 8.565], [0.807, 5.999, 9.853], [9.188, 2.681, 3.574], [7.607, 10.362, 5.43], [2.055, 1.57, 6.788], [1.188, 5.565, 2.541], [0.18, 8.465, 1.752], [2.557, 9.746, 4.21]]}}, "structure_relaxed_by_dft": {"cubic_cell_side_angstrom": 10.566, "positions_angstrom": {"O": [[5.034, 2.05, 2.353], [0.959, 9.584, 3.016], [2.837, 1.565, 8.562], [7.272, 5.139, 6.75], [1.029, 4.636, 0.637], [5.281, 7.35, 5.322], [5.409, 0.909, 9.011], [10.337, 2.253, 9.977], [1.285, 5.608, 4.642], [9.782, 8.435, 8.054], [8.466, 3.112, 8.04], [5.974, 2.916, 7.123], [0.107, 3.927, 2.874], [1.3, 3.12, 6.247], [4.727, 5.758, 0.342], [0.364, 9.219, 0.045], [0.875, 8.001, 5.965], [5.422, 7.122, 2.686], [9.724, 6.744, 10.063], [5.371, 3.43, 4.628], [2.718, 6.3, 6.537], [9.763, 1.656, 2.204], [0.502, 5.032, 8.269], [4.344, 7.945, 7.733], [0.305, 0.979, 7.591], [6.482, 4.474, 9.2], [9.056, 9.077, 5.603], [10.426, 6.821, 2.91], [4.321, 3.219, 10.004], [7.444, 2.987, 3.012], [8.89, 8.527, 1.315], [3.56, 0.03, 2.936], [7.268, 8.47, 9.499], [9.124, 4.272, 5.089], [8.022, 0.509, 7.204], [6.86, 9.03, 4.119], [4.154, 5.332, 8.425], [3.144, 5.564, 2.494], [5.636, 4.606, 2.354], [1.41, 7.018, 1.091], [3.786, 1.898, 6.073], [6.145, 1.042, 5.198], [6.269, 9.361, 6.732], [2.318, 2.219, 2.091], [2.233, 7.004, 9.063], [1.626, 0.383, 5.338], [8.647, 0.063, 9.607], [2.633, 7.796, 4.119], [9.405, 6.5, 6.208], [3.814, 9.522, 5.654], [8.83, 1.21, 4.714], [7.446, 6.361, 4.332], [3.727, 0.846, 0.4]], "Sc": [[0.306, 4.755, 6.304], [6.761, 10.167, 8.579], [0.625, 2.634, 1.201]], "Si": [[4.94, 4.687, 9.691], [5.826, 3.225, 3.096], [3.384, 6.669, 7.981], [4.111, 1.634, 9.592], [1.934, 6.957, 5.288], [3.637, 1.34, 1.932], [9.898, 8.074, 6.506], [5.314, 2.294, 5.788], [6.282, 7.507, 4.036], [8.205, 5.582, 5.514], [4.678, 5.832, 1.983], [4.914, 8.558, 6.334], [7.062, 3.903, 7.79]], "Ta": [[9.057, 8.645, 9.907], [9.416, 1.502, 8.592], [0.809, 5.981, 9.827], [9.164, 2.662, 3.589], [7.617, 10.375, 5.443], [2.045, 1.561, 6.805], [1.187, 5.558, 2.521], [0.169, 8.44, 1.737], [2.504, 9.755, 4.2]]}}, "run_times": ["a learned potential's quench at 7 K/ps in LAMMPS, 4 melts to a run, 4 runs (402 atoms): 3,813 to 3,920 s each on 4 vCPUs (AMD EPYC).", "a learned potential's quench of 6 small cells in LAMMPS (79 atoms): 157 s on 4 vCPUs (AMD EPYC).", "r²SCAN relaxation, 6 runs (78 to 81 atoms): 33 to 177 s each on 16 vCPUs (AMD EPYC, Intel Xeon).", "r²SCAN single point, 6 runs (78 to 81 atoms): 5 to 18 s each on 16 vCPUs (AMD EPYC, Intel Xeon).", "HSE06 single point, 6 runs (78 to 81 atoms): 12 to 33 s each on 16 vCPUs (AMD EPYC, Intel Xeon)."]}